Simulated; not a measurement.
{"material": "P-62m NaO(10-10) on Fm-3m CaF₂(110)", "family": "junctions of semiconductors and insulators", "design": {"substrate": "CaF2", "film": "NaO", "fit": 1}, "method": "One abrupt interface between two stoichiometric slabs in vacuum, at 0 K, with the film strained to the substrate. Indices are on the axes of each space group's standard setting. Each crystal was relaxed beforehand in r²SCAN+rVV10 in VASP. The learned potential PET-MAD ranked its faces and endings, and with D3 chose the arrangement, and but for magnetic metals and some other magnets set the film's thinning and inner displacements and each slab's far face, which DFT holds as they are. r²SCAN+rVV10 in our DFT code (PAW, 480 eV, dipole correction) relaxed up to 6 Å on each side of the interface, and the same atoms of each slab alone, for up to three pairs of endings. The values are those of the pair with the highest work of separation less the cost of its two cuts, which is the potential's less what the bare slabs gain in DFT. Band edges are those of the unstrained bulk crystals in HSE06, plus any spin–orbit shift from r²SCAN in VASP, lined up by the atoms' potentials in each slab's middle, and followed to the interface along any field there.", "check_against_measurements": {"summary": "The valence offsets were compared with published measurements on 103 pairs, whatever face was measured, and the conduction offsets on 40, many of them derived from measured gaps. They were 0.91 and 0.93 eV off (root mean square). Half of the valence offsets were within 0.38 eV, but 19 missed by over 1 eV, and the worst by 3.9 eV. Sorted afterwards, those with a face that is said to be made neutral by a partly filled plane, or with a warning of a field, did no better than predicting no change, and those with a gap of over 6 eV were about 1.2 eV off. The work and the dipole are unchecked. About a fifth of the library was added after this comparison: most of its magnets, ordered alloys and semimetals, every crystal of over 24 atoms, and those with Pr, Nd or a noble gas.", "properties": {"valence offset": {"bar": "missed, with a mean error in a change of 0.92 eV, against a bar of 0.35 and 1.76 for predicting no change", "least_change_taken_as_resolved": "0.95 eV"}, "conduction offset": {"bar": "missed, with a mean error in a change of 0.70 eV, against a bar of 0.35 and 1.42 for predicting no change", "least_change_taken_as_resolved": "0.95 eV"}}}, "known_limit": "Our DFT code often warns that a k-mesh, which is shifted off Γ, lacks the crystal's symmetry. For 107 bulk crystals with that warning, the HSE06 gaps were within 0.1 eV of VASP's. Its effect on the slabs is untested.", "warnings": ["Nothing tests how far the two crystals would react in time, or whether this interface could be grown. Other faces, endings or oxygen contents can give very different values."], "caution": "Some of these results are doubtful; see the notes after them.", "substrate": {"formula": "CaF2", "space_group": "Fm-3m", "lattice_lengths_A": [5.427, 5.427, 5.427], "face": "(110)", "cells_in_the_ending": 1, "outer_planes_before_relaxing": "CaF₂, CaF₂ at 1.9 Å", "on_the_relaxed_bare_face": "each element's outermost atom lies at a depth of 0.0 Å for F and 0.2 Å for Ca", "hse06_gap_eV": 9.49, "r2scan_rvv10_gap_without_spin_orbit_coupling_eV": 7.94, "spin_orbit_coupling_included": false, "bare_ionisation_energy_eV": 8.78, "bare_electron_affinity_eV": -0.71}, "film": {"formula": "NaO", "space_group": "P-62m", "lattice_lengths_A": [6.106, 6.106, 4.4], "face": "(10-10)", "cells_in_the_ending": 1, "outer_planes_before_relaxing": "NaO₂, Na at 0.3 Å, Na₂O₂ at 1.9 Å", "on_the_relaxed_bare_face": "each element's outermost atom lies at a depth of 0.0 Å for Na and 0.2 Å for O", "note": "The lattice lengths are the unstrained crystal's, and the bare levels the strained film's.", "hse06_gap_eV": 3.98, "r2scan_rvv10_gap_without_spin_orbit_coupling_eV": 2.45, "spin_orbit_coupling_included": false, "bare_ionisation_energy_eV": 4.48, "bare_electron_affinity_eV": 0.5}, "fit": "3 cells of NaO(10-10) on 4 of CaF₂(110), with [1-213] along [1-10], in 83.3 Å² and 264 atoms; the film is strained by +2.6% and +0.7% in the plane and −0.9% along its normal", "values": {"valence_offset_eV": 4.54, "conduction_offset_eV": -0.97, "work_of_separation_J_per_m2": 0.95, "shortest_distance_across_A": 2.15, "interface_dipole_eV": 0.24, "alignment": "straddling (type I), with the lower conduction edge in NaO and the higher valence edge in NaO"}, "standard_errors": {}, "definitions": {"valence_offset_eV": "The film's valence edge less the substrate's.", "conduction_offset_eV": "The film's conduction edge less the substrate's.", "work_of_separation_J_per_m2": "The energy to part the interface into two relaxed slabs, with the film still strained.", "shortest_distance_across_A": "The shortest distance between an atom of the substrate and one of the film.", "interface_dipole_eV": "How far joining raises the film's levels against the substrate's, from where a common vacuum level puts them."}, "search": ["the learned potential PET-MAD, with D3's dispersion, relaxed 32 placings, and has a work of separation of 1.20 J/m² for this one", "CaF₂ ends, before relaxing and in one cell of its face, in CaF₂, CaF₂ at 1.9 Å", "NaO ends, before relaxing and in one cell of its face, in NaO₂, Na at 0.3 Å, Na₂O₂ at 1.9 Å"], "other_endings": [], "bonding": "shortest distance across 2.15 Å (Na–F, the film's atom first); contacts within 1.17 times their covalent radii and 0.7 Å of both atoms' shortest: Na–F 12.0 per nm² at 2.15–2.44 Å, O–Ca 6.0 per nm² at 2.16–2.35 Å", "structure": {"cell_A": [[7.675, 0.0, 0.0], [0.0, 10.854, 0.0], [0.0, 0.0, 53.76]], "symbols": "Ca F F Ca F F Ca F F Ca F F Ca F F Ca F F Ca F F Ca F F Ca F F Ca F F Ca F F Ca F F Ca F F Ca F F Ca F F Ca F F Ca F F Ca F F Ca F F Ca F F Ca F F Ca F F Ca F F Ca F F Ca F F Ca F F Ca F F Ca F F Ca F F Ca F F Ca F F Ca F F Ca F F Ca F F Ca F F Ca F F Ca F F Ca F F Ca F F Ca F F Na O O Na Na Na O O Na O O Na Na O O Na Na Na O O Na O O Na Na O O Na Na Na O O Na O O Na Na O O Na Na Na O O Na O O Na Na O O Na Na Na O O Na O O Na Na O O Na Na Na O O Na O O Na Na O O Na Na Na O O Na O O Na Na O O Na Na Na O O Na O O Na Na O O Na Na Na O O Na O O Na Na O O Na Na Na O O Na O O Na Na O O Na Na Na O O Na O O Na Na O O Na Na Na O O Na O O Na", "substrate_atoms": 120, "positions_from_the_learned_potential_A": [[1.92, 2.71, 7.56], [0.0, 4.0, 7.38], [0.0, 1.43, 7.37], [0.0, 10.85, 9.23], [1.92, 1.35, 9.33], [1.92, 4.08, 9.34], [1.92, 2.71, 11.25], [0.0, 4.07, 11.22], [0.0, 1.35, 11.22], [0.0, 0.0, 13.15], [1.92, 1.36, 13.15], [1.92, 4.07, 13.15], [1.92, 2.71, 15.07], [0.0, 4.07, 15.07], [0.0, 1.36, 15.07], [0.0, 0.0, 16.98], [1.92, 1.36, 16.98], [1.92, 4.07, 16.98], [1.92, 2.71, 18.9], [0.0, 4.07, 18.9], [0.0, 1.36, 18.9], [0.02, 0.01, 20.76], [1.87, 1.37, 20.81], [1.88, 4.08, 21.0], [1.93, 2.67, 22.89], [7.42, 4.1, 23.17], [0.02, 1.41, 22.74], [7.54, 0.09, 24.6], [2.02, 1.24, 24.81], [2.07, 4.14, 24.69], [1.92, 8.14, 7.56], [0.0, 9.43, 7.38], [0.0, 6.85, 7.37], [0.0, 5.43, 9.23], [1.92, 6.78, 9.33], [1.92, 9.5, 9.34], [1.92, 8.14, 11.25], [0.0, 9.5, 11.22], [0.0, 6.78, 11.22], [0.0, 5.43, 13.15], [1.92, 6.78, 13.15], [1.92, 9.5, 13.15], [1.92, 8.14, 15.07], [0.0, 9.5, 15.07], [0.0, 6.78, 15.07], [0.0, 5.43, 16.98], [1.92, 6.78, 16.98], [1.92, 9.5, 16.98], [1.92, 8.14, 18.9], [0.0, 9.5, 18.9], [0.0, 6.78, 18.9], [7.67, 5.42, 20.85], [1.91, 6.77, 20.91], [1.92, 9.49, 20.84], [1.88, 8.19, 22.75], [7.65, 9.56, 22.68], [7.65, 6.82, 22.94], [0.39, 5.58, 24.89], [2.22, 6.91, 24.61], [1.6, 9.47, 24.76], [5.76, 2.71, 7.56], [3.84, 4.0, 7.38], [3.84, 1.43, 7.37], [3.84, 10.85, 9.23], [5.76, 1.35, 9.33], [5.76, 4.08, 9.34], [5.76, 2.71, 11.25], [3.84, 4.07, 11.22], [3.84, 1.35, 11.22], [3.84, 0.0, 13.15], [5.76, 1.36, 13.15], [5.76, 4.07, 13.15], [5.76, 2.71, 15.07], [3.84, 4.07, 15.07], [3.84, 1.36, 15.07], [3.84, 0.0, 16.98], [5.76, 1.36, 16.98], [5.76, 4.07, 16.98], [5.76, 2.71, 18.9], [3.84, 4.07, 18.9], [3.84, 1.36, 18.9], [3.79, 0.01, 20.78], [5.76, 1.32, 20.79], [5.8, 4.05, 20.84], [5.7, 2.57, 22.64], [3.98, 4.05, 22.77], [3.72, 1.35, 22.62], [3.72, 10.45, 24.79], [5.5, 1.07, 24.33], [4.52, 3.82, 25.86], [5.76, 8.14, 7.56], [3.84, 9.43, 7.38], [3.84, 6.85, 7.37], [3.84, 5.43, 9.23], [5.76, 6.78, 9.33], [5.76, 9.5, 9.34], [5.76, 8.14, 11.25], [3.84, 9.5, 11.22], [3.84, 6.78, 11.22], [3.84, 5.43, 13.15], [5.76, 6.78, 13.15], [5.76, 9.5, 13.15], [5.76, 8.14, 15.07], [3.84, 9.5, 15.07], [3.84, 6.78, 15.07], [3.84, 5.43, 16.98], [5.76, 6.78, 16.98], [5.76, 9.5, 16.98], [5.76, 8.14, 18.9], [3.84, 9.5, 18.9], [3.84, 6.78, 18.9], [3.86, 5.42, 20.79], [5.82, 6.78, 20.83], [5.72, 9.51, 20.82], [5.81, 8.22, 22.68], [3.82, 9.43, 22.79], [4.02, 6.79, 22.71], [3.91, 5.46, 24.47], [5.86, 6.28, 25.35], [5.88, 9.23, 24.8], [1.04, 2.83, 46.39], [3.2, 3.09, 46.17], [1.51, 0.71, 46.19], [5.31, 2.52, 46.17], [0.06, 0.81, 44.48], [5.64, 5.0, 44.58], [0.27, 4.31, 44.67], [7.06, 3.06, 44.67], [5.43, 2.43, 43.01], [5.78, 6.67, 42.79], [4.12, 4.3, 42.79], [0.76, 3.03, 42.65], [5.87, 4.84, 41.24], [0.63, 4.88, 41.07], [6.69, 2.47, 41.07], [0.32, 0.62, 40.9], [5.2, 2.61, 39.32], [0.52, 3.19, 39.32], [2.83, 2.49, 39.32], [1.92, 1.27, 39.32], [0.32, 0.62, 37.75], [0.63, 4.88, 37.58], [6.69, 2.47, 37.58], [5.87, 4.84, 37.41], [0.75, 3.03, 36.0], [3.19, 3.07, 35.83], [1.58, 0.66, 35.83], [5.44, 2.42, 35.66], [0.08, 0.8, 34.08], [5.63, 5.0, 34.08], [0.28, 4.3, 34.08], [7.04, 3.08, 34.08], [5.43, 2.43, 32.51], [5.75, 6.69, 32.34], [4.13, 4.28, 32.33], [0.75, 3.03, 32.16], [5.87, 4.89, 30.77], [0.65, 4.89, 30.58], [6.64, 2.53, 30.65], [0.31, 0.64, 30.32], [5.07, 2.6, 28.99], [0.52, 3.19, 28.9], [5.34, 6.21, 28.82], [4.51, 4.93, 28.9], [1.74, 1.1, 27.07], [0.47, 4.88, 27.14], [6.8, 1.91, 27.69], [5.92, 4.82, 27.13], [3.6, 6.45, 46.39], [5.76, 6.71, 46.17], [4.07, 4.32, 46.19], [0.2, 6.14, 46.17], [2.62, 4.43, 44.48], [0.52, 8.62, 44.58], [2.83, 7.92, 44.67], [1.95, 6.68, 44.67], [0.32, 6.05, 43.01], [0.67, 10.29, 42.79], [6.68, 7.91, 42.79], [3.32, 6.65, 42.65], [0.75, 8.45, 41.24], [3.19, 8.49, 41.07], [1.58, 6.09, 41.07], [2.88, 4.23, 40.9], [0.08, 6.23, 39.32], [3.07, 6.81, 39.32], [5.39, 6.11, 39.32], [4.48, 4.89, 39.32], [2.88, 4.24, 37.75], [3.19, 8.49, 37.58], [1.58, 6.09, 37.58], [0.75, 8.46, 37.41], [3.31, 6.65, 36.0], [5.75, 6.69, 35.83], [4.13, 4.28, 35.83], [0.32, 6.04, 35.66], [2.64, 4.42, 34.08], [0.52, 8.62, 34.08], [2.83, 7.92, 34.08], [1.92, 6.7, 34.08], [0.32, 6.04, 32.51], [0.63, 10.3, 32.34], [6.69, 7.9, 32.33], [3.31, 6.65, 32.16], [0.82, 8.48, 30.69], [3.24, 8.47, 30.59], [1.55, 6.13, 30.58], [2.85, 4.21, 30.37], [0.04, 6.32, 28.84], [3.09, 6.75, 28.86], [0.58, 9.56, 28.7], [7.12, 8.55, 28.62], [2.6, 4.1, 26.96], [3.66, 9.29, 26.86], [1.39, 6.09, 27.04], [1.43, 8.43, 26.71], [6.16, 10.07, 46.39], [0.64, 10.33, 46.17], [6.63, 7.94, 46.19], [2.75, 9.75, 46.17], [5.18, 8.04, 44.48], [3.08, 1.39, 44.58], [5.39, 0.69, 44.67], [4.5, 10.3, 44.67], [2.88, 9.67, 43.01], [3.23, 3.05, 42.79], [1.56, 0.68, 42.79], [5.87, 10.26, 42.65], [3.31, 1.22, 41.24], [5.75, 1.26, 41.07], [4.13, 9.71, 41.07], [5.44, 7.85, 40.9], [2.64, 9.85, 39.32], [5.63, 10.43, 39.32], [0.28, 9.72, 39.32], [7.04, 8.51, 39.32], [5.43, 7.85, 37.75], [5.75, 1.26, 37.58], [4.13, 9.71, 37.58], [3.31, 1.22, 37.41], [5.87, 10.26, 36.0], [0.63, 10.3, 35.83], [6.69, 7.9, 35.83], [2.88, 9.66, 35.66], [5.2, 8.04, 34.08], [3.07, 1.38, 34.08], [5.39, 0.68, 34.08], [4.48, 10.31, 34.08], [2.88, 9.66, 32.51], [3.19, 3.07, 32.34], [1.58, 0.66, 32.33], [5.87, 10.27, 32.16], [3.42, 1.14, 30.94], [5.8, 1.25, 30.63], [4.14, 9.7, 30.67], [5.49, 7.94, 30.32], [2.85, 10.05, 28.88], [6.16, 10.62, 28.27], [2.8, 2.61, 28.62], [2.05, 1.48, 29.26], [5.61, 8.08, 26.75], [7.21, 0.98, 26.6], [3.97, 10.77, 27.07], [5.11, 1.8, 26.28]], "relaxed_positions_A": [[1.92, 2.71, 7.56], [0.0, 4.0, 7.38], [0.0, 1.43, 7.37], [0.0, 10.85, 9.23], [1.92, 1.35, 9.33], [1.92, 4.08, 9.34], [1.92, 2.71, 11.25], [0.0, 4.07, 11.22], [0.0, 1.35, 11.22], [0.0, 0.0, 13.15], [1.92, 1.36, 13.15], [1.92, 4.07, 13.15], [1.92, 2.71, 15.07], [0.0, 4.07, 15.07], [0.0, 1.36, 15.07], [0.0, 0.0, 16.98], [1.92, 1.36, 16.98], [1.92, 4.07, 16.98], [1.92, 2.71, 18.9], [0.0, 4.07, 18.9], [0.0, 1.36, 18.9], [0.01, 0.02, 20.78], [1.85, 1.36, 20.76], [1.89, 4.07, 20.96], [1.92, 2.68, 22.91], [7.47, 4.11, 23.05], [0.01, 1.41, 22.74], [7.51, 0.07, 24.61], [2.03, 1.19, 24.74], [2.08, 4.15, 24.64], [1.92, 8.14, 7.56], [0.0, 9.43, 7.38], [0.0, 6.85, 7.37], [0.0, 5.43, 9.23], [1.92, 6.78, 9.33], [1.92, 9.5, 9.34], [1.92, 8.14, 11.25], [0.0, 9.5, 11.22], [0.0, 6.78, 11.22], [0.0, 5.43, 13.15], [1.92, 6.78, 13.15], [1.92, 9.5, 13.15], [1.92, 8.14, 15.07], [0.0, 9.5, 15.07], [0.0, 6.78, 15.07], [0.0, 5.43, 16.98], [1.92, 6.78, 16.98], [1.92, 9.5, 16.98], [1.92, 8.14, 18.9], [0.0, 9.5, 18.9], [0.0, 6.78, 18.9], [7.67, 5.41, 20.91], [1.91, 6.77, 20.88], [1.92, 9.49, 20.8], [1.86, 8.2, 22.73], [7.64, 9.56, 22.64], [7.64, 6.83, 22.88], [0.4, 5.59, 24.89], [2.2, 6.89, 24.5], [1.55, 9.42, 24.75], [5.76, 2.71, 7.56], [3.84, 4.0, 7.38], [3.84, 1.43, 7.37], [3.84, 10.85, 9.23], [5.76, 1.35, 9.33], [5.76, 4.08, 9.34], [5.76, 2.71, 11.25], [3.84, 4.07, 11.22], [3.84, 1.35, 11.22], [3.84, 0.0, 13.15], [5.76, 1.36, 13.15], [5.76, 4.07, 13.15], [5.76, 2.71, 15.07], [3.84, 4.07, 15.07], [3.84, 1.36, 15.07], [3.84, 0.0, 16.98], [5.76, 1.36, 16.98], [5.76, 4.07, 16.98], [5.76, 2.71, 18.9], [3.84, 4.07, 18.9], [3.84, 1.36, 18.9], [3.79, 0.01, 20.8], [5.77, 1.32, 20.78], [5.79, 4.04, 20.81], [5.7, 2.58, 22.66], [4.0, 4.1, 22.75], [3.73, 1.46, 22.51], [3.7, 10.38, 24.83], [5.45, 1.02, 24.28], [4.56, 3.81, 25.76], [5.76, 8.14, 7.56], [3.84, 9.43, 7.38], [3.84, 6.85, 7.37], [3.84, 5.43, 9.23], [5.76, 6.78, 9.33], [5.76, 9.5, 9.34], [5.76, 8.14, 11.25], [3.84, 9.5, 11.22], [3.84, 6.78, 11.22], [3.84, 5.43, 13.15], [5.76, 6.78, 13.15], [5.76, 9.5, 13.15], [5.76, 8.14, 15.07], [3.84, 9.5, 15.07], [3.84, 6.78, 15.07], [3.84, 5.43, 16.98], [5.76, 6.78, 16.98], [5.76, 9.5, 16.98], [5.76, 8.14, 18.9], [3.84, 9.5, 18.9], [3.84, 6.78, 18.9], [3.86, 5.42, 20.81], [5.82, 6.78, 20.8], [5.72, 9.5, 20.8], [5.8, 8.22, 22.68], [3.8, 9.46, 22.76], [4.03, 6.81, 22.67], [3.9, 5.48, 24.47], [5.88, 6.27, 25.29], [5.87, 9.19, 24.76], [1.09, 2.83, 46.36], [3.25, 3.09, 46.14], [1.56, 0.71, 46.16], [5.36, 2.52, 46.14], [0.12, 0.81, 44.46], [5.69, 5.0, 44.55], [0.32, 4.3, 44.65], [7.11, 3.06, 44.64], [5.48, 2.43, 42.98], [5.84, 6.67, 42.76], [4.17, 4.29, 42.76], [0.81, 3.03, 42.63], [5.92, 4.83, 41.22], [0.68, 4.88, 41.04], [6.74, 2.47, 41.05], [0.37, 0.61, 40.87], [5.25, 2.61, 39.3], [0.57, 3.19, 39.3], [2.89, 2.49, 39.3], [1.97, 1.27, 39.3], [0.37, 0.62, 37.72], [0.68, 4.87, 37.55], [6.74, 2.47, 37.55], [5.92, 4.84, 37.38], [0.8, 3.03, 35.97], [3.24, 3.07, 35.8], [1.63, 0.66, 35.81], [5.49, 2.42, 35.63], [0.13, 0.8, 34.06], [5.68, 5.0, 34.06], [0.33, 4.3, 34.06], [7.09, 3.08, 34.06], [5.49, 2.42, 32.48], [5.8, 6.68, 32.31], [4.19, 4.28, 32.31], [0.8, 3.03, 32.14], [5.9, 4.89, 30.74], [0.68, 4.9, 30.53], [6.68, 2.54, 30.6], [0.38, 0.65, 30.34], [5.08, 2.61, 28.99], [0.54, 3.19, 28.89], [5.37, 6.21, 28.72], [4.52, 4.94, 28.81], [1.7, 1.15, 27.07], [0.52, 4.88, 27.1], [6.79, 1.98, 27.61], [5.97, 4.71, 27.1], [3.65, 6.45, 46.36], [5.81, 6.71, 46.14], [4.12, 4.32, 46.16], [0.25, 6.13, 46.14], [2.67, 4.42, 44.46], [0.57, 8.62, 44.55], [2.88, 7.92, 44.65], [2.0, 6.68, 44.64], [0.37, 6.05, 42.98], [0.72, 10.28, 42.76], [6.73, 7.91, 42.76], [3.37, 6.64, 42.63], [0.8, 8.45, 41.22], [3.24, 8.49, 41.04], [1.63, 6.09, 41.05], [2.93, 4.23, 40.87], [0.13, 6.23, 39.3], [3.13, 6.81, 39.3], [5.44, 6.1, 39.3], [4.53, 4.89, 39.3], [2.93, 4.23, 37.72], [3.24, 8.49, 37.55], [1.63, 6.09, 37.55], [0.8, 8.45, 37.38], [3.36, 6.64, 35.97], [5.8, 6.68, 35.8], [4.19, 4.28, 35.81], [0.37, 6.04, 35.63], [2.69, 4.42, 34.06], [0.57, 8.62, 34.06], [2.89, 7.91, 34.06], [1.97, 6.69, 34.06], [0.37, 6.04, 32.48], [0.68, 10.3, 32.31], [6.74, 7.9, 32.31], [3.36, 6.65, 32.14], [0.86, 8.48, 30.69], [3.29, 8.48, 30.54], [1.59, 6.13, 30.53], [2.88, 4.19, 30.34], [0.07, 6.32, 28.81], [3.14, 6.79, 28.87], [0.59, 9.63, 28.7], [7.19, 8.56, 28.53], [2.7, 4.17, 27.01], [3.63, 9.26, 26.84], [1.41, 6.11, 26.95], [1.36, 8.48, 26.79], [6.21, 10.07, 46.36], [0.69, 10.32, 46.14], [6.68, 7.94, 46.16], [2.81, 9.75, 46.14], [5.23, 8.04, 44.46], [3.13, 1.38, 44.55], [5.44, 0.69, 44.65], [4.56, 10.3, 44.64], [2.93, 9.67, 42.98], [3.28, 3.05, 42.76], [1.62, 0.68, 42.76], [5.93, 10.26, 42.63], [3.36, 1.22, 41.22], [5.8, 1.26, 41.04], [4.19, 9.71, 41.05], [5.49, 7.85, 40.87], [2.69, 9.84, 39.3], [5.68, 10.43, 39.3], [0.33, 9.72, 39.3], [7.09, 8.5, 39.3], [5.49, 7.85, 37.72], [5.8, 1.26, 37.55], [4.19, 9.71, 37.55], [3.36, 1.22, 37.38], [5.92, 10.26, 35.97], [0.68, 10.3, 35.8], [6.74, 7.9, 35.81], [2.93, 9.66, 35.63], [5.25, 8.04, 34.06], [3.13, 1.38, 34.06], [5.44, 0.68, 34.06], [4.53, 10.31, 34.06], [2.93, 9.66, 32.48], [3.24, 3.07, 32.31], [1.63, 0.66, 32.31], [5.92, 10.26, 32.14], [3.48, 1.13, 30.95], [5.85, 1.25, 30.58], [4.2, 9.71, 30.63], [5.54, 7.94, 30.29], [2.87, 10.07, 28.89], [6.2, 10.68, 28.31], [2.85, 2.6, 28.53], [2.11, 1.51, 29.25], [5.61, 8.04, 26.81], [7.19, 1.06, 26.51], [3.99, 10.72, 27.04], [5.05, 1.77, 26.26]], "largest_force_eV_per_A": 0.066}, "notes_on_the_results": {"warnings": ["The joined cell has rearranged, moving an atom of F in CaF₂ by 1.6 Å and an atom of Na in NaO by 1.9 Å, and another search could end elsewhere.", "The crystals have begun to react or mix, and the values include that. These atoms have lost at least half of their shortest bonds to their own crystal, and are bonded to the other: 1 F of CaF₂ (from Ca to Na)."]}, "run_times": ["structure search with the learned potential PET-MAD and D3 (264 atoms): 1,097 s on 16 vCPUs (AMD EPYC).", "r²SCAN+rVV10 potentials and edges of a bulk crystal in our DFT code, 2 runs (3 to 12 atoms): 7 to 9 s each on 16 vCPUs (AMD EPYC, Intel Xeon).", "HSE06 band edges of a bulk crystal in our DFT code, 2 runs (3 to 12 atoms): 5 to 8 s each on 16 vCPUs (AMD EPYC, Intel Xeon).", "r²SCAN+rVV10 relaxation of a slab in our DFT code, 3 runs (120 to 264 atoms): 116 to 1,461 s each on 16 vCPUs (Intel Xeon).", "r²SCAN+rVV10 single point of a slab in our DFT code, 3 runs (120 to 264 atoms): 91 to 351 s each on 16 vCPUs (AMD EPYC, Intel Xeon)."]}